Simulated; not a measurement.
{"series": "On chlorides, heavier halides and chlorinated surfaces, a metal atom takes 1 py", "what_changes": "the surface", "about": "These values are gathered from the members' own records, and the series may have further members that aren't given here. A pair of members is compared in the methods that have both. The methods disagree on it if two put it in opposite orders, each by more than any stated margin, and it's otherwise too close to tell if one is within that margin. Signs are counted likewise. A percentage is null where the mean size is within the margin. Agreement between methods doesn't show that they're right.", "quantities": [{"quantity": "the energy to take up the last ligand, in eV"}, {"quantity": "the energy for the atom to leave with its ligands, in eV"}, {"quantity": "the energy of the whole removal from this site, in eV"}, {"quantity": "the energy of the whole removal from the bulk crystal, in eV", "methods_and_checks": ["A model of a step in thermal atomic layer etching. Materials and reagents are varied systematically, so this pair needn't be a known or workable etch. Each value is the energy of its equation's right side less the left, so a large positive one is a very unfavourable step. What isn't in square brackets is a gas. Each gas is the one written molecule, though some would condense or form dimers, as those of Al and Ga do strongly. Plane-wave PAW DFT, with no zero-point terms. Learned potentials proposed the structures, r²SCAN+rVV10 converged them, and any other method is a single point on those. RPBE has no dispersion term, so can put a state that dispersion binds, as it does a large adsorbed molecule, far too high. This sort of step hasn't been checked against measurements on surfaces. With two or more ligands on the atom, one search alone can miss a far lower form. "], "members": [{"member": "AgCl(100)", "note": "[Ag's share of the crystal] + pyridine → AgCl(py). It doesn't depend on the face. Its own record lists a doubt.", "r²SCAN+rVV10": 0.94, "HSE06-D3(BJ)": 1.03, "rev-vdW-DF2": 0.58, "RPBE": -0.09, "ωB97M-V": 1.03}, {"member": "CoCl₂(10-14)", "note": "[Co's share of the crystal] + pyridine → CoCl₂(py). It doesn't depend on the face.", "r²SCAN+rVV10": 0.88, "HSE06-D3(BJ)": 0.97, "rev-vdW-DF2": 0.57, "RPBE": -0.21, "ωB97M-V": 1.03}, {"member": "CoCl₂(10-14) with one added CoCl₂ unit", "note": "[Co's share of the crystal] + pyridine → CoCl₂(py). It doesn't depend on the face.", "r²SCAN+rVV10": 0.88, "HSE06-D3(BJ)": 0.97, "rev-vdW-DF2": 0.57, "RPBE": -0.21, "ωB97M-V": 1.03}, {"member": "CuBr(110)", "note": "[Cu's share of the crystal] + pyridine → CuBr(py). It doesn't depend on the face. Its own record lists a doubt.", "r²SCAN+rVV10": 0.4, "HSE06-D3(BJ)": 0.72, "rev-vdW-DF2": 0.17, "RPBE": -0.36, "ωB97M-V": 0.52}, {"member": "CuCl(110)", "note": "[Cu's share of the crystal] + pyridine → CuCl(py). It doesn't depend on the face. Its own record lists a doubt.", "r²SCAN+rVV10": 0.38, "HSE06-D3(BJ)": 0.61, "rev-vdW-DF2": 0.12, "RPBE": -0.43}, {"member": "CuCl₂(001)", "note": "[Cu's share of the crystal] + pyridine → CuCl₂(py). It doesn't depend on the face.", "r²SCAN+rVV10": 0.5, "HSE06-D3(BJ)": 0.57, "rev-vdW-DF2": 0.35, "RPBE": -0.36}, {"member": "CuI(110)", "note": "[Cu's share of the crystal] + pyridine → CuI(py). It doesn't depend on the face. Its own record lists a doubt.", "r²SCAN+rVV10": 0.57, "HSE06-D3(BJ)": 0.97, "rev-vdW-DF2": 0.36, "RPBE": -0.2, "ωB97M-V": 0.67}, {"member": "FeCl₂(10-14)", "note": "[Fe's share of the crystal] + pyridine → FeCl₂(py). It doesn't depend on the face. Its own record lists a doubt.", "r²SCAN+rVV10": 0.67, "HSE06-D3(BJ)": 0.86, "rev-vdW-DF2": 0.54, "RPBE": -0.3}, {"member": "LaCl₃(10-10)", "note": "[La's share of the crystal] + pyridine → LaCl₃(py). It doesn't depend on the face.", "r²SCAN+rVV10": 2.12, "HSE06-D3(BJ)": 2.24, "rev-vdW-DF2": 1.86, "RPBE": 0.47, "ωB97M-V": 2.37}, {"member": "MgCl₂(10-14)", "note": "[Mg's share of the crystal] + pyridine → MgCl₂(py). It doesn't depend on the face.", "r²SCAN+rVV10": 1.18, "HSE06-D3(BJ)": 1.27, "rev-vdW-DF2": 1.01, "RPBE": 0.37, "ωB97M-V": 1.21}, {"member": "MnCl₂(10-14)", "note": "[Mn's share of the crystal] + pyridine → MnCl₂(py). It doesn't depend on the face.", "r²SCAN+rVV10": 1.02, "HSE06-D3(BJ)": 1.14, "rev-vdW-DF2": 0.73, "RPBE": 0.0, "ωB97M-V": 1.16}, {"member": "NiCl₂(10-14)", "note": "[Ni's share of the crystal] + pyridine → NiCl₂(py). It doesn't depend on the face.", "r²SCAN+rVV10": 1.14, "HSE06-D3(BJ)": 1.12, "rev-vdW-DF2": 0.84, "RPBE": 0.01, "ωB97M-V": 1.17}, {"member": "NiCl₂(10-14) with one added NiCl₂ unit", "note": "[Ni's share of the crystal] + pyridine → NiCl₂(py). It doesn't depend on the face.", "r²SCAN+rVV10": 1.14, "HSE06-D3(BJ)": 1.12, "rev-vdW-DF2": 0.84, "RPBE": 0.01, "ωB97M-V": 1.17}, {"member": "δ-ZnCl₂(100)", "note": "[Zn's share of the crystal] + pyridine → ZnCl₂(py). It doesn't depend on the face.", "r²SCAN+rVV10": 0.41, "HSE06-D3(BJ)": 0.47, "rev-vdW-DF2": 0.27, "RPBE": -0.28, "ωB97M-V": 0.41}]}]}